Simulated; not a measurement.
{"formula": "Ba4FeOs2O12", "space_group": "R-3m", "property": "band gap", "method": {"name": "HSE06, without phonons or spin–orbit coupling", "program": "dft", "known_error": "In our tests HSE06 and r²SCAN disagreed on which magnets are half-metals, as on Co₂MnSi and Co₂FeSi, and we have no test of one spin's gap against measurement."}, "notes": ["HSE06 exaggerates a metal's splitting of the spins, and can make a half-metal of one that really has no such gap, or no moments.", "The calculation keeps the crystal's symmetry, so it could miss a gap that needs orbitals or charges to order, or atoms to pair.", "Spin–orbit coupling, which is left out, can open a gap in a partly filled 4d or 5d shell.", "The remaining notes are on the crystal's structure and ground state.", "Without a U, r²SCAN can turn an insulating oxide or halide with moments into a metal.", "The magnetic orders were compared without spin–orbit coupling, which is strong on Os, and can change which is lowest.", "r²SCAN can give a metal moments that are too large, or that the real one lacks, and can choose the wrong order."], "values": {"band_gap_eV": 0.0, "gap_of_one_spin_eV": 2.9}, "structure": {"cell": {"a": 5.687, "c": 27.672}, "sites": [["Ba", "6c", 0, 0, 0.1315], ["Ba", "6c", 0, 0, 0.2908], ["Fe", "3a", 0, 0, 0], ["Os", "6c", 0, 0, 0.4181], ["O", "18h", 0.1574, 0.8426, 0.4539], ["O", "18h", 0.1619, 0.8381, 0.6244]], "relaxed_in": "r²SCAN", "starting_structure": "a guess, made by putting other elements into another crystal's structure, and relaxing or resizing it with learned potentials"}, "ground_state": {"method": "r²SCAN", "program": "dft", "energy_above_hull_meV_per_atom": 0, "band_gap_eV": 0.0, "band_gap_with_spin_orbit_eV": 0.0, "magnetic_order": "ferrimagnetic"}, "notes_on_the_results": {"notes": ["It is a half-metal in HSE06: the majority spin has a gap of 2.90 eV, with the Fermi level about 2.1 eV above the gap's lower edge.", "In r²SCAN it is a half-metal too."]}, "run_times": {"this_property": ["HSE06 single point with band energies, 2 runs (19 atoms, 64 k-points, bands at 12 k-points, spin-polarised): 80 s to 4.2 min each on 16 vCPUs.", "PBEsol+U single point, 4 runs (19 atoms, 16 k-points, spin-polarised): 9 to 21 s each on 4 vCPUs (Intel Xeon), summing to 51 s.", "PBEsol+U search for the lowest filling of the orbitals (19 atoms, 16 k-points, spin-polarised, light settings): 57 s on 4 vCPUs (Intel Xeon).", "Together these used 95 vCPU-minutes."]}}